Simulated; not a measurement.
{"material": "P4₂/mbc PdSe(100) on R-3m La₂GeI₂(0001)", "family": "junctions of semiconductors and insulators", "design": {"substrate": "La2GeI2", "film": "PdSe", "fit": 1}, "method": "One abrupt interface between two stoichiometric slabs in vacuum, at 0 K, with the film strained to the substrate. Indices are on the axes of each space group's standard setting. Each crystal was relaxed beforehand in r²SCAN+rVV10 in VASP. The learned potential PET-MAD ranked its faces and endings, and with D3 chose the arrangement, and but for magnetic metals and some other magnets set the film's thinning and inner displacements and each slab's far face, which DFT holds as they are. r²SCAN+rVV10 in our DFT code (PAW, 480 eV, dipole correction) relaxed up to 6 Å on each side of the interface, and the same atoms of each slab alone, for up to three pairs of endings. The values are those of the pair with the highest work of separation less the cost of its two cuts, which is the potential's less what the bare slabs gain in DFT. Band edges are those of the unstrained bulk crystals in HSE06, plus any spin–orbit shift from r²SCAN in VASP, lined up by the atoms' potentials in each slab's middle, and followed to the interface along any field there.", "check_against_measurements": {"summary": "The valence offsets were compared with published measurements on 103 pairs, whatever face was measured, and the conduction offsets on 40, many of them derived from measured gaps. They were 0.91 and 0.93 eV off (root mean square). Half of the valence offsets were within 0.38 eV, but 19 missed by over 1 eV, and the worst by 3.9 eV. Sorted afterwards, those with a face that is said to be made neutral by a partly filled plane, or with a warning of a field, did no better than predicting no change, and those with a gap of over 6 eV were about 1.2 eV off. The work and the dipole are unchecked. About a fifth of the library was added after this comparison: most of its magnets, ordered alloys and semimetals, every crystal of over 24 atoms, and those with Pr, Nd or a noble gas.", "properties": {"valence offset": {"bar": "missed, with a mean error in a change of 0.92 eV, against a bar of 0.35 and 1.76 for predicting no change", "least_change_taken_as_resolved": "0.95 eV"}, "conduction offset": {"bar": "missed, with a mean error in a change of 0.70 eV, against a bar of 0.35 and 1.42 for predicting no change", "least_change_taken_as_resolved": "0.95 eV"}}}, "known_limit": "Our DFT code often warns that a k-mesh, which is shifted off Γ, lacks the crystal's symmetry. For 107 bulk crystals with that warning, the HSE06 gaps were within 0.1 eV of VASP's. Its effect on the slabs is untested.", "warnings": ["Only those faces of PdSe that have small cells were tried, so it may have one of lower energy.", "Nothing tests how far the two crystals would react in time, or whether this interface could be grown. Other faces, endings or oxygen contents can give very different values."], "caution": "Some of these results are doubtful; see the notes after them.", "substrate": {"formula": "La2GeI2", "space_group": "R-3m", "lattice_lengths_A": [4.477, 4.477, 32.445], "face": "(0001)", "cells_in_the_ending": 1, "outer_planes_before_relaxing": "I, La at 2.1 Å", "on_the_relaxed_bare_face": "each element's outermost atom lies at a depth of 0.0 Å for I, 2.1 Å for La and 3.8 Å for Ge", "hse06_gap_eV": 0.64, "r2scan_rvv10_gap_without_spin_orbit_coupling_eV": 0.61, "spin_orbit_coupling_included": true, "bare_ionisation_energy_eV": 5.1, "bare_electron_affinity_eV": 4.47}, "film": {"formula": "PdSe", "space_group": "P4_2/mbc", "lattice_lengths_A": [11.649, 11.649, 7.026], "face": "(100)", "cells_in_the_ending": 1, "outer_planes_before_relaxing": "Pd, Pd₂Se₄ at 0.7 Å, Pd₂ at 1.1 Å, Se₂ at 1.5 Å", "on_the_relaxed_bare_face": "each element's outermost atom lies at a depth of 0.0 Å for Se and 0.2 Å for Pd", "note": "The lattice lengths are the unstrained crystal's, and the bare levels the strained film's.", "hse06_gap_eV": 0.91, "r2scan_rvv10_gap_without_spin_orbit_coupling_eV": 0.36, "spin_orbit_coupling_included": true, "bare_ionisation_energy_eV": 6.04, "bare_electron_affinity_eV": 5.13}, "fit": "2 cells of PdSe(100) on 9 of La₂GeI₂(0001), with [011] along [1-210], in 156.2 Å² and 327 atoms; the film is strained by −0.1% and −4.4% in the plane and +2.6% along its normal", "values": {"valence_offset_eV": -0.28, "conduction_offset_eV": -0.01, "work_of_separation_J_per_m2": 0.27, "shortest_distance_across_A": 3.0, "interface_dipole_eV": 0.66, "alignment": "between types I and II, as the two conduction edges are nearly level"}, "standard_errors": {"work_of_separation_J_per_m2": 0.01, "interface_dipole_eV": 0.05, "shortest_distance_across_A": 0.03}, "definitions": {"valence_offset_eV": "The film's valence edge less the substrate's.", "conduction_offset_eV": "The film's conduction edge less the substrate's.", "work_of_separation_J_per_m2": "The energy to part the interface into two relaxed slabs, with the film still strained.", "shortest_distance_across_A": "The shortest distance between an atom of the substrate and one of the film.", "interface_dipole_eV": "How far joining raises the film's levels against the substrate's, from where a common vacuum level puts them.", "standard_errors": "Rough allowances for tied endings, a field in a slab, charge in r²SCAN's bands or a semimetal's gap on the k-mesh. They aren't statistical, and leave out the method's own error."}, "search": ["the learned potential PET-MAD, with D3's dispersion, relaxed 32 placings of 2 pairs of endings, and has a work of separation of 0.30 J/m² for this one", "La₂GeI₂ ends, before relaxing and in one cell of its face, in I, La at 2.1 Å", "PdSe ends, before relaxing and in one cell of its face, in Pd, Pd₂Se₄ at 0.7 Å, Pd₂ at 1.1 Å, Se₂ at 1.5 Å"], "other_endings": ["in the same DFT with PdSe ending in Pd, Se₂ at 0.6 Å, Pd₂ at 1.1 Å, Pd₂Se₄ at 1.5 Å, which ranks 0.02 J/m² behind: valence offset −0.27 eV, conduction offset +0.00 eV, dipole +0.56 eV and work of separation 0.30 J/m², with a bare ionisation energy of 5.94 eV for PdSe and Pd–I nearest across (its joined cell's furthest atom, of Pd, moved 1.12 Å; less sure, for next to no gap in the joined cell and states deep in a bare slab's gap)", "another pair of endings ties with the first, in this ranking or in the potential's alone, so its values could have come first"], "bonding": "shortest distance across 3.00 Å (Pd–I, the film's atom first); contacts within 1.17 times their covalent radii and 0.7 Å of both atoms' shortest: Pd–I 2.6 per nm² at 3.00–3.17 Å", "structure": {"cell_A": [[13.431, 0.0, 0.0], [-6.716, 11.632, 0.0], [0.0, 0.0, 67.2]], "symbols": "I La Ge La I I La Ge La I I La Ge La I I La Ge La I I La Ge La I I La Ge La I I La Ge La I I La Ge La I I La Ge La I I La Ge La I I La Ge La I I La Ge La I I La Ge La I I La Ge La I I La Ge La I I La Ge La I I La Ge La I I La Ge La I I La Ge La I I La Ge La I I La Ge La I I La Ge La I I La Ge La I I La Ge La I I La Ge La I I La Ge La I I La Ge La I Pd Se Se Se Se Pd Pd Pd Pd Se Se Pd Pd Se Se Pd Pd Pd Pd Se Se Se Se Pd Pd Se Se Se Se Pd Pd Pd Pd Se Se Pd Pd Se Se Pd Pd Pd Pd Se Se Se Se Pd Pd Se Se Se Se Pd Pd Pd Pd Se Se Pd Pd Se Se Pd Pd Pd Pd Se Se Se Se Pd Pd Se Se Se Se Pd Pd Pd Pd Se Se Pd Pd Se Se Pd Pd Pd Pd Se Se Se Se Pd Pd Se Se Se Se Pd Pd Pd Pd Se Se Pd Pd Se Se Pd Pd Pd Pd Se Se Se Se Pd Pd Se Se Se Se Pd Pd Pd Pd Se Se Pd Pd Se Se Pd Pd Pd Pd Se Se Se Se Pd Pd Se Se Se Se Pd Pd Pd Pd Se Se Pd Pd Se Se Pd Pd Pd Pd Se Se Se Se Pd Pd Se Se Se Se Pd Pd Pd Pd Se Se Pd Pd Se Se Pd Pd Pd Pd Se Se Se Se Pd", "substrate_atoms": 135, "positions_from_the_learned_potential_A": [[2.24, 3.88, 6.7], [2.24, 1.29, 8.78], [-0.0, 2.59, 10.45], [2.24, 3.88, 12.14], [2.24, 1.29, 14.2], [-0.0, 2.58, 17.54], [0.0, 0.0, 19.6], [2.24, 1.29, 21.28], [-0.0, 2.58, 22.95], [0.0, 0.0, 25.01], [2.24, 1.29, 28.35], [0.0, 2.58, 30.42], [13.42, 0.01, 32.13], [2.23, 1.29, 33.8], [-0.03, 2.6, 36.02], [-0.0, 7.76, 6.7], [-0.0, 5.17, 8.78], [-2.24, 6.47, 10.45], [-0.0, 7.75, 12.14], [0.0, 5.17, 14.2], [-2.24, 6.46, 17.54], [-2.24, 3.88, 19.6], [0.0, 5.17, 21.28], [-2.24, 6.46, 22.95], [-2.24, 3.88, 25.01], [-0.0, 5.17, 28.35], [-2.24, 6.46, 30.42], [-2.22, 3.87, 32.1], [-0.03, 5.18, 33.8], [-2.31, 6.51, 35.75], [4.48, 0.01, 6.7], [-2.24, 9.05, 8.78], [-4.48, 10.34, 10.45], [-2.24, 11.63, 12.14], [-2.24, 9.05, 14.2], [-4.48, 10.34, 17.54], [-4.48, 7.75, 19.6], [-2.24, 9.05, 21.28], [-4.48, 10.34, 22.95], [-4.48, 7.75, 25.01], [-2.24, 9.05, 28.35], [-4.48, 10.34, 30.42], [8.94, 7.76, 32.05], [-2.22, 9.04, 33.72], [-4.4, 10.26, 35.76], [6.71, 3.88, 6.7], [6.71, 1.29, 8.78], [4.48, 2.59, 10.45], [6.72, 3.88, 12.14], [6.72, 1.29, 14.2], [4.48, 2.58, 17.54], [4.48, 0.0, 19.6], [6.72, 1.29, 21.28], [4.48, 2.58, 22.95], [4.48, 0.0, 25.01], [6.72, 1.29, 28.35], [4.48, 2.58, 30.42], [4.46, 0.01, 32.07], [6.73, 1.28, 33.72], [4.58, 2.55, 35.75], [4.48, 7.76, 6.7], [4.48, 5.17, 8.78], [2.24, 6.47, 10.45], [4.48, 7.75, 12.14], [4.48, 5.17, 14.2], [2.24, 6.46, 17.54], [2.24, 3.88, 19.6], [4.48, 5.17, 21.28], [2.24, 6.46, 22.95], [2.24, 3.88, 25.01], [4.48, 5.17, 28.35], [2.24, 6.46, 30.42], [2.23, 3.88, 32.13], [4.48, 5.17, 33.79], [2.19, 6.47, 35.95], [8.95, 0.01, 6.7], [2.24, 9.05, 8.78], [-0.0, 10.34, 10.45], [2.24, 11.63, 12.14], [2.24, 9.05, 14.2], [-0.0, 10.34, 17.54], [0.0, 7.75, 19.6], [2.24, 9.05, 21.28], [-0.0, 10.34, 22.95], [0.0, 7.75, 25.01], [2.24, 9.05, 28.35], [0.0, 10.34, 30.42], [0.02, 7.74, 32.09], [2.23, 9.06, 33.79], [-0.04, 10.36, 35.79], [-2.24, 3.88, 6.7], [11.19, 1.29, 8.78], [8.95, 2.59, 10.45], [11.19, 3.88, 12.14], [11.19, 1.29, 14.2], [8.95, 2.58, 17.54], [8.95, 0.0, 19.6], [11.19, 1.29, 21.28], [8.95, 2.58, 22.95], [8.95, 0.0, 25.01], [11.19, 1.29, 28.35], [8.95, 2.58, 30.42], [2.26, 11.62, 32.09], [11.17, 1.32, 33.8], [8.87, 2.61, 35.75], [-4.48, 7.76, 6.7], [8.95, 5.17, 8.78], [6.71, 6.47, 10.45], [8.95, 7.75, 12.14], [8.95, 5.17, 14.2], [6.72, 6.46, 17.54], [6.72, 3.88, 19.6], [8.95, 5.17, 21.28], [6.72, 6.46, 22.95], [6.72, 3.88, 25.01], [8.95, 5.17, 28.35], [6.72, 6.46, 30.42], [6.7, 3.88, 32.06], [8.95, 5.17, 33.73], [6.76, 6.44, 35.78], [-0.0, 0.01, 6.7], [6.71, 9.05, 8.78], [4.48, 10.34, 10.45], [6.72, 11.63, 12.14], [6.72, 9.05, 14.2], [4.48, 10.34, 17.54], [4.48, 7.75, 19.6], [6.72, 9.05, 21.28], [4.48, 10.34, 22.95], [4.48, 7.75, 25.01], [6.72, 9.05, 28.35], [4.48, 10.34, 30.42], [4.46, 7.76, 32.12], [6.72, 9.04, 33.78], [4.44, 10.37, 35.94], [9.75, 0.91, 60.29], [3.92, 10.2, 60.5], [2.17, 7.17, 60.5], [6.3, 4.7, 60.22], [8.12, 7.85, 60.21], [4.2, 5.86, 59.9], [6.07, 9.1, 59.89], [8.5, 5.52, 59.68], [1.73, 9.43, 59.74], [7.67, 0.07, 59.27], [-0.62, 8.97, 59.29], [4.82, 11.53, 58.54], [-3.98, 8.87, 58.38], [6.15, 8.66, 57.54], [4.63, 6.01, 57.54], [7.05, 6.38, 57.24], [3.83, 8.22, 56.99], [7.96, 0.09, 56.83], [-0.48, 8.71, 56.84], [1.59, 7.4, 56.75], [3.42, 10.58, 56.75], [7.49, 4.11, 56.64], [9.23, 7.13, 56.64], [7.26, 10.13, 56.0], [4.67, 11.61, 54.93], [7.78, 0.14, 54.36], [-0.62, 8.84, 54.38], [6.99, 8.54, 54.2], [5.16, 5.35, 54.21], [7.35, 4.26, 54.18], [9.04, 7.19, 54.17], [4.73, 7.71, 53.9], [1.59, 9.52, 53.76], [2.4, 7.26, 53.3], [3.96, 9.95, 53.3], [9.07, 1.33, 52.7], [7.39, 10.06, 52.32], [7.44, 4.35, 51.71], [8.99, 7.04, 51.71], [6.63, 6.61, 51.26], [-0.3, 10.62, 51.12], [4.0, 10.1, 50.84], [2.31, 7.16, 50.83], [1.95, 11.45, 50.81], [0.12, 8.26, 50.81], [4.42, 5.93, 50.64], [6.11, 8.86, 50.65], [-3.72, 8.7, 50.08], [8.96, 1.4, 48.96], [4.18, 9.98, 48.39], [2.49, 7.05, 48.38], [6.64, 4.47, 48.23], [8.47, 7.66, 48.23], [4.6, 5.82, 48.19], [6.28, 8.75, 48.2], [8.9, 5.3, 47.92], [1.96, 9.31, 47.78], [1.15, 11.57, 47.32], [-0.4, 8.88, 47.32], [11.28, 0.04, 46.72], [-3.84, 8.77, 46.33], [6.19, 8.66, 45.73], [4.64, 5.97, 45.73], [7.01, 6.4, 45.27], [3.86, 8.21, 45.14], [7.96, 0.03, 44.86], [-0.44, 8.72, 44.86], [1.61, 7.38, 44.83], [3.44, 10.57, 44.83], [7.53, 4.14, 44.67], [9.22, 7.08, 44.66], [7.29, 10.12, 44.1], [4.67, 11.59, 42.98], [7.82, 0.13, 42.39], [-0.61, 8.8, 42.4], [6.98, 8.5, 42.31], [5.17, 5.37, 42.31], [7.33, 4.22, 42.22], [9.05, 7.2, 42.21], [4.74, 7.71, 41.91], [1.57, 9.52, 41.68], [2.42, 7.23, 41.31], [3.97, 9.94, 41.3], [9.18, 1.28, 40.71], [7.26, 10.16, 40.55], [7.49, 4.26, 39.76], [9.08, 7.03, 39.76], [6.72, 6.55, 39.38], [-0.01, 10.43, 39.32], [4.28, 10.2, 38.88], [2.32, 6.78, 38.9], [2.16, 11.38, 38.8], [0.25, 8.07, 38.81], [4.56, 5.72, 38.65], [6.36, 8.84, 38.67], [-4.53, 9.24, 38.63], [-0.33, 6.72, 60.29], [0.56, 4.38, 60.5], [12.25, 1.35, 60.5], [-3.77, 10.51, 60.22], [4.77, 2.03, 60.21], [0.84, 0.04, 59.9], [2.71, 3.28, 59.89], [-1.57, 11.34, 59.68], [-1.62, 3.62, 59.74], [-2.41, 5.88, 59.27], [9.45, 3.15, 59.29], [1.46, 5.72, 58.54], [6.09, 3.05, 58.38], [2.79, 2.84, 57.54], [1.27, 0.19, 57.54], [3.69, 0.56, 57.24], [0.47, 2.41, 56.99], [-2.11, 5.91, 56.83], [9.59, 2.9, 56.84], [11.66, 1.58, 56.75], [0.06, 4.76, 56.75], [-2.58, 9.92, 56.64], [5.87, 1.32, 56.64], [3.9, 4.32, 56.0], [1.32, 5.79, 54.93], [-2.29, 5.96, 54.36], [9.45, 3.02, 54.38], [3.63, 2.72, 54.2], [-4.91, 11.17, 54.21], [-2.72, 10.07, 54.18], [5.68, 1.38, 54.17], [1.37, 1.89, 53.9], [-1.76, 3.7, 53.76], [12.48, 1.44, 53.3], [0.6, 4.13, 53.3], [-1.0, 7.15, 52.7], [4.03, 4.24, 52.32], [-2.63, 10.17, 51.71], [5.64, 1.22, 51.71], [3.27, 0.79, 51.26], [9.77, 4.8, 51.12], [0.64, 4.29, 50.84], [12.39, 1.35, 50.83], [-1.41, 5.63, 50.81], [10.2, 2.44, 50.81], [1.06, 0.11, 50.64], [2.75, 3.05, 50.65], [6.35, 2.89, 50.08], [-1.11, 7.21, 48.96], [0.82, 4.17, 48.39], [12.56, 1.24, 48.38], [-3.43, 10.28, 48.23], [5.11, 1.84, 48.23], [1.24, 0.0, 48.19], [2.93, 2.94, 48.2], [-1.17, 11.11, 47.92], [-1.4, 3.49, 47.78], [-2.2, 5.75, 47.32], [9.67, 3.06, 47.32], [1.2, 5.86, 46.72], [6.24, 2.95, 46.33], [2.83, 2.84, 45.73], [1.28, 0.16, 45.73], [3.65, 0.58, 45.27], [0.5, 2.39, 45.14], [-2.11, 5.85, 44.86], [9.63, 2.91, 44.86], [11.68, 1.56, 44.83], [0.08, 4.75, 44.83], [-2.55, 9.96, 44.67], [5.86, 1.26, 44.66], [3.93, 4.3, 44.1], [1.33, 5.8, 42.98], [-2.29, 5.97, 42.41], [9.43, 2.99, 42.41], [3.64, 2.67, 42.33], [-4.87, 11.17, 42.33], [-2.7, 10.03, 42.21], [5.71, 1.35, 42.21], [1.38, 1.89, 42.07], [-1.81, 3.71, 41.79], [12.5, 1.44, 41.44], [0.6, 4.1, 41.44], [-0.93, 7.05, 40.72], [3.86, 4.31, 40.55], [-2.48, 10.05, 39.76], [5.81, 1.14, 39.76], [3.44, 0.69, 39.35], [9.93, 4.7, 39.31], [0.67, 4.0, 39.01], [-0.79, 1.48, 39.0], [-1.26, 5.45, 38.88], [10.4, 2.39, 38.88], [1.19, 0.05, 38.76], [2.87, 2.96, 38.77], [5.48, 3.33, 38.64]], "relaxed_positions_A": [[2.24, 3.88, 6.7], [2.24, 1.29, 8.78], [-0.0, 2.59, 10.45], [2.24, 3.88, 12.14], [2.24, 1.29, 14.2], [0.0, 2.58, 17.54], [0.0, 0.0, 19.6], [2.24, 1.29, 21.28], [0.0, 2.58, 22.95], [0.0, 0.0, 25.01], [2.24, 1.29, 28.35], [0.0, 2.58, 30.42], [13.42, 0.01, 32.13], [2.23, 1.3, 33.79], [-0.04, 2.61, 35.94], [-0.0, 7.76, 6.7], [-0.0, 5.17, 8.78], [-2.24, 6.47, 10.45], [0.0, 7.75, 12.14], [0.0, 5.17, 14.2], [-2.24, 6.46, 17.54], [-2.24, 3.88, 19.6], [0.0, 5.17, 21.28], [-2.24, 6.46, 22.95], [-2.24, 3.88, 25.01], [0.0, 5.17, 28.35], [-2.24, 6.46, 30.42], [-2.23, 3.87, 32.09], [-0.02, 5.18, 33.8], [-2.31, 6.51, 35.74], [4.48, 0.01, 6.7], [-2.24, 9.05, 8.78], [-4.48, 10.34, 10.45], [-2.24, 11.63, 12.14], [-2.24, 9.05, 14.2], [-4.48, 10.34, 17.54], [-4.48, 7.75, 19.6], [-2.24, 9.05, 21.28], [-4.48, 10.34, 22.95], [-4.48, 7.75, 25.01], [-2.24, 9.05, 28.35], [-4.48, 10.34, 30.42], [8.94, 7.77, 32.06], [-2.22, 9.05, 33.72], [-4.4, 10.27, 35.76], [6.71, 3.88, 6.7], [6.71, 1.29, 8.78], [4.48, 2.59, 10.45], [6.72, 3.88, 12.14], [6.72, 1.29, 14.2], [4.48, 2.58, 17.54], [4.48, 0.0, 19.6], [6.72, 1.29, 21.28], [4.48, 2.58, 22.95], [4.48, 0.0, 25.01], [6.72, 1.29, 28.35], [4.48, 2.58, 30.42], [4.46, 0.01, 32.07], [6.73, 1.28, 33.72], [4.58, 2.56, 35.76], [4.48, 7.76, 6.7], [4.48, 5.17, 8.78], [2.24, 6.47, 10.45], [4.48, 7.75, 12.14], [4.48, 5.17, 14.2], [2.24, 6.46, 17.54], [2.24, 3.88, 19.6], [4.48, 5.17, 21.28], [2.24, 6.46, 22.95], [2.24, 3.88, 25.01], [4.48, 5.17, 28.35], [2.24, 6.46, 30.42], [2.23, 3.88, 32.13], [4.48, 5.18, 33.78], [2.2, 6.49, 35.94], [8.95, 0.01, 6.7], [2.24, 9.05, 8.78], [-0.0, 10.34, 10.45], [2.24, 11.63, 12.14], [2.24, 9.05, 14.2], [0.0, 10.34, 17.54], [0.0, 7.75, 19.6], [2.24, 9.05, 21.28], [0.0, 10.34, 22.95], [0.0, 7.75, 25.01], [2.24, 9.05, 28.35], [0.0, 10.34, 30.42], [0.02, 7.74, 32.09], [2.22, 9.05, 33.79], [-0.04, 10.37, 35.78], [-2.24, 3.88, 6.7], [11.19, 1.29, 8.78], [8.95, 2.59, 10.45], [11.19, 3.88, 12.14], [11.19, 1.29, 14.2], [8.95, 2.58, 17.54], [8.95, 0.0, 19.6], [11.19, 1.29, 21.28], [8.95, 2.58, 22.95], [8.95, 0.0, 25.01], [11.19, 1.29, 28.35], [8.95, 2.58, 30.42], [2.26, 11.62, 32.09], [11.18, 1.31, 33.8], [8.87, 2.62, 35.74], [-4.48, 7.76, 6.7], [8.95, 5.17, 8.78], [6.71, 6.47, 10.45], [8.95, 7.75, 12.14], [8.95, 5.17, 14.2], [6.72, 6.46, 17.54], [6.72, 3.88, 19.6], [8.95, 5.17, 21.28], [6.72, 6.46, 22.95], [6.72, 3.88, 25.01], [8.95, 5.17, 28.35], [6.72, 6.46, 30.42], [6.7, 3.88, 32.06], [8.95, 5.17, 33.73], [6.76, 6.45, 35.75], [-0.0, 0.01, 6.7], [6.71, 9.05, 8.78], [4.48, 10.34, 10.45], [6.72, 11.63, 12.14], [6.72, 9.05, 14.2], [4.48, 10.34, 17.54], [4.48, 7.75, 19.6], [6.72, 9.05, 21.28], [4.48, 10.34, 22.95], [4.48, 7.75, 25.01], [6.72, 9.05, 28.35], [4.48, 10.34, 30.42], [4.46, 7.76, 32.11], [6.71, 9.04, 33.78], [4.43, 10.36, 35.95], [9.75, 0.9, 60.33], [3.92, 10.19, 60.54], [2.17, 7.16, 60.54], [6.31, 4.69, 60.27], [8.13, 7.84, 60.25], [4.2, 5.85, 59.94], [6.07, 9.09, 59.94], [8.51, 5.52, 59.72], [1.74, 9.43, 59.78], [7.67, 0.06, 59.31], [-0.62, 8.96, 59.33], [4.82, 11.53, 58.58], [-3.98, 8.86, 58.43], [6.15, 8.65, 57.58], [4.63, 6.0, 57.59], [7.05, 6.37, 57.29], [3.83, 8.22, 57.03], [7.96, 0.08, 56.87], [-0.48, 8.71, 56.88], [1.59, 7.39, 56.8], [3.42, 10.57, 56.8], [7.49, 4.1, 56.69], [9.23, 7.13, 56.68], [7.26, 10.13, 56.04], [4.68, 11.6, 54.98], [7.79, 0.13, 54.4], [-0.62, 8.83, 54.42], [6.99, 8.53, 54.25], [5.16, 5.35, 54.25], [7.35, 4.25, 54.22], [9.04, 7.19, 54.22], [4.73, 7.7, 53.94], [1.6, 9.51, 53.8], [2.41, 7.25, 53.34], [3.96, 9.94, 53.34], [9.07, 1.33, 52.74], [7.39, 10.05, 52.36], [7.45, 4.34, 51.75], [9.0, 7.03, 51.75], [6.63, 6.6, 51.3], [-0.3, 10.61, 51.16], [4.0, 10.1, 50.88], [2.32, 7.16, 50.87], [1.95, 11.44, 50.85], [0.12, 8.25, 50.85], [4.42, 5.92, 50.68], [6.11, 8.86, 50.69], [-3.72, 8.7, 50.12], [8.96, 1.39, 49.0], [4.18, 9.98, 48.43], [2.49, 7.05, 48.42], [6.64, 4.46, 48.27], [8.47, 7.65, 48.27], [4.6, 5.81, 48.24], [6.29, 8.75, 48.24], [8.9, 5.29, 47.96], [1.96, 9.3, 47.83], [1.15, 11.56, 47.37], [-0.4, 8.87, 47.36], [11.28, 0.03, 46.76], [-3.83, 8.76, 46.38], [6.19, 8.65, 45.77], [4.64, 5.97, 45.78], [7.01, 6.39, 45.31], [3.86, 8.2, 45.18], [7.97, 0.03, 44.9], [-0.44, 8.72, 44.9], [1.61, 7.37, 44.87], [3.44, 10.56, 44.87], [7.53, 4.14, 44.71], [9.22, 7.07, 44.7], [7.29, 10.11, 44.14], [4.67, 11.58, 43.01], [7.82, 0.11, 42.44], [-0.59, 8.81, 42.45], [6.99, 8.51, 42.33], [5.18, 5.35, 42.33], [7.33, 4.2, 42.27], [9.06, 7.21, 42.26], [4.75, 7.69, 41.94], [1.59, 9.51, 41.71], [2.44, 7.22, 41.36], [3.99, 9.92, 41.34], [9.19, 1.25, 40.78], [7.25, 10.16, 40.55], [7.49, 4.25, 39.81], [9.09, 7.03, 39.81], [6.75, 6.54, 39.41], [-0.02, 10.43, 39.34], [4.26, 10.13, 38.93], [2.37, 6.83, 38.96], [2.18, 11.37, 38.86], [0.28, 8.05, 38.87], [4.6, 5.7, 38.67], [6.39, 8.81, 38.68], [-4.48, 9.22, 38.69], [-0.32, 6.72, 60.33], [0.56, 4.38, 60.54], [12.25, 1.34, 60.54], [-3.77, 10.51, 60.27], [4.77, 2.03, 60.25], [0.84, 0.03, 59.94], [2.71, 3.27, 59.94], [-1.57, 11.33, 59.72], [-1.62, 3.61, 59.78], [-2.4, 5.88, 59.31], [9.45, 3.14, 59.33], [1.46, 5.71, 58.58], [6.09, 3.05, 58.43], [2.8, 2.84, 57.58], [1.28, 0.18, 57.59], [3.69, 0.56, 57.29], [0.47, 2.4, 57.03], [-2.11, 5.9, 56.87], [9.59, 2.89, 56.88], [11.66, 1.58, 56.8], [0.06, 4.76, 56.8], [-2.58, 9.92, 56.69], [5.88, 1.31, 56.68], [3.9, 4.31, 56.04], [1.32, 5.79, 54.98], [-2.29, 5.95, 54.4], [9.46, 3.02, 54.42], [3.63, 2.72, 54.25], [-4.91, 11.16, 54.25], [-2.72, 10.06, 54.22], [5.68, 1.37, 54.22], [1.37, 1.89, 53.94], [-1.76, 3.69, 53.8], [12.48, 1.43, 53.34], [0.6, 4.12, 53.34], [-1.0, 7.14, 52.74], [4.03, 4.24, 52.36], [-2.63, 10.16, 51.75], [5.64, 1.21, 51.75], [3.27, 0.79, 51.3], [9.77, 4.79, 51.16], [0.65, 4.28, 50.88], [12.39, 1.34, 50.87], [-1.4, 5.62, 50.85], [10.2, 2.44, 50.85], [1.06, 0.11, 50.68], [2.75, 3.04, 50.69], [6.35, 2.88, 50.12], [-1.11, 7.21, 49.0], [0.82, 4.16, 48.43], [12.56, 1.23, 48.42], [-3.43, 10.28, 48.27], [5.12, 1.84, 48.27], [1.24, -0.01, 48.24], [2.93, 2.93, 48.24], [-1.17, 11.11, 47.96], [-1.39, 3.49, 47.83], [-2.2, 5.75, 47.37], [9.67, 3.06, 47.36], [1.2, 5.85, 46.76], [6.24, 2.94, 46.38], [2.83, 2.84, 45.77], [1.29, 0.15, 45.78], [3.65, 0.58, 45.31], [0.5, 2.38, 45.18], [-2.11, 5.84, 44.9], [9.63, 2.9, 44.9], [11.68, 1.55, 44.87], [0.08, 4.74, 44.87], [-2.55, 9.95, 44.71], [5.86, 1.26, 44.7], [3.93, 4.3, 44.14], [1.34, 5.8, 43.02], [-2.29, 5.96, 42.45], [9.44, 2.99, 42.46], [3.65, 2.67, 42.36], [-4.87, 11.15, 42.35], [-2.7, 10.02, 42.26], [5.72, 1.34, 42.25], [1.39, 1.87, 42.15], [-1.8, 3.7, 41.83], [12.52, 1.44, 41.52], [0.6, 4.08, 41.53], [-0.89, 7.04, 40.79], [3.85, 4.31, 40.57], [-2.48, 10.07, 39.8], [5.78, 1.11, 39.8], [3.42, 0.69, 39.32], [9.93, 4.7, 39.35], [0.66, 4.01, 39.13], [-0.81, 1.48, 39.12], [-1.24, 5.46, 38.94], [10.4, 2.37, 38.94], [1.14, 0.08, 38.78], [2.83, 2.98, 38.8], [5.5, 3.3, 38.7]], "largest_force_eV_per_A": 0.051}, "notes_on_the_results": {"warnings": ["Alone, the slab of PdSe has states deep in its gap, as a face that isn't fully reconstructed does. Its bare levels, the dipole and the work may therefore be far from a real surface's, and so may the line-up where the crystals hardly bond.", "The joined cell has next to no gap in r²SCAN, so the offsets depend on how the states there are filled."]}, "run_times": ["structure search with the learned potential PET-MAD and D3 (327 atoms): 582 s on 16 vCPUs (Intel Xeon).", "r²SCAN+rVV10 potentials and edges of a bulk crystal in our DFT code, 2 runs (5 to 48 atoms): 5 to 15 s each on 16 vCPUs (AMD EPYC).", "HSE06 band edges of a bulk crystal in our DFT code (5 atoms): 9 s on 16 vCPUs (AMD EPYC).", "HSE06 band edges of a bulk crystal in our DFT code (48 atoms): 32 s on 60 vCPUs (AMD EPYC).", "r²SCAN+rVV10 relaxation of a slab in our DFT code, 3 runs (327 atoms): 4,174 to 6,278 s each on 60 vCPUs (Intel Xeon).", "r²SCAN+rVV10 single point of a slab in our DFT code, 2 runs (327 atoms): 725 to 1,186 s each on 60 vCPUs (AMD EPYC, Intel Xeon).", "r²SCAN+rVV10 relaxation of a slab in our DFT code, 3 runs (135 to 192 atoms): 298 to 3,212 s each on 16 vCPUs (AMD EPYC, Intel Xeon).", "r²SCAN+rVV10 single point of a slab in our DFT code, 3 runs (135 to 192 atoms): 234 to 785 s each on 16 vCPUs (AMD EPYC, Intel Xeon)."]}